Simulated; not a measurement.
{"subject": "Diffusion of Mn along the coincidence interface of Cu(111) with two sheets of 2H-MoS2", "series": ["Solutes and the host's own atoms diffusing along the coincidence interface of Cu(111) with two sheets of 2H-MoS2, in which the moving element changes", "Diffusion of Mn along interfaces of Cu (fcc), in which the liner or cap changes"], "method": "Plane-wave PAW r²SCAN+rVV10, at a cutoff of 480 eV, with no spin–orbit coupling, zero-point energy, tunnelling or entropy. The periodic cell has 186 sites and one defect, 11.0 Å from its images. Its size is fixed, as are the atoms at its second interface, 12.5 Å away through the Cu and 11.8 Å on the other side. The sheets were kept from sliding as a whole. The perfect crystal's cell has 108 sites, and meshes that are about as dense. A learned potential proposed the defect's forms and the hops between them, some of several atoms at once, from 4.5 Å into the Cu, where heights are negative, to 1.0 Å beyond the interface. The guest wasn't tried on the sites of the MoS2 or inside that, where it may lie lower. An optimiser of ours then relaxed on r²SCAN+rVV10's forces the forms that might be lowest, and the forms and saddles of the lowest routes, aiming at 0.03 eV/Å, on 4 k-points and with a Gaussian smearing of 0.25 eV. Hops in which atoms pass from site to site in a ring round the cell were left out. Each relaxed hop was traced from end to end, in steps that move no atom by more than about 1 Å, so a short one may have no points but its ends and its top. No frequencies were calculated. Each energy is a single point on 24 k-points, with a search for lower electronic states, extrapolated from a smearing of 0.15 eV. There the program solves a few k-points and interpolates to the rest, and the search's trials take a coarser mesh. The other methods are such single points on r²SCAN+rVV10's deciding structures, on 24 k-points, scaled to their own volume of Cu: rev-vdW-DF2 (360 eV, lengths × 1.0138) and RPBE+D4 (360 eV, lengths × 0.998). Lengths, charges and moments are r²SCAN+rVV10's. A route is a chain of hops that carries Mn on without end, at least partly along the named direction, and its migration barrier is its highest point over that defect's lowest form. A guest and its vacancy or extra atom travel together, within about half the cell's width, so routes on which they part are left out. Each activation energy counts from the lowest state in its own cell, so where the interface binds the mover it can have a higher one than the crystal and still carry more. An activation energy adds the cost of forming that defect from the lowest state of Mn in the same cell, with the host's atoms taken from or given to the perfect crystal.", "known_errors": "In random cases without a gap, a second search, twice as hard and on another potential, changed the easiest direction's value by 0.03 eV on average (2% of the mean value), and by over 0.1 eV in 4 of 32, and the other direction's by 0.02 eV on average (1% of the mean value), and by over 0.1 eV in 3 of 32. In tests, mostly of metals' grain boundaries, a new search in a cell of about twice the area changed the easiest direction's value by 0.15 eV on average (8% of the mean value), and by over 0.1 eV in 7 of 12, and the other direction's by 0.13 eV on average (6% of the mean value), and by over 0.1 eV in 3 of 11. One ordered boundary or interface at 0 K isn't a real one, which is more disordered and has many routes.", "lab_check": "This sort missed its lab check, of activation energies along wires' interfaces. Differences between liners or caps were off by 0.39 eV, or 128% of their measured size. Real liners and caps are often amorphous, and ours are crystals.", "clean_interface": {"method": "r²SCAN+rVV10", "surface_cells_of_wire_and_partner": [19, 12], "angle_between_their_shortest_lattice_vectors_deg": 6.6, "wire_strain_percent": 0, "partner_principal_strains_percent": [-0.2, -0.2], "wire_thickness_A": 12.5, "partner_thickness_A": 11.7, "wire_atoms_in_a_full_layer": 19, "wire_atoms_added_at_the_interface": 0, "wires_outer_layers": [{"atoms": 19, "spacing_from_the_partners_first_layer_A": 2.32}], "pairs_across_the_interface": {"Cu-Mo": {"shortest_A": 3.98}, "Cu-S": {"shortest_A": 2.3, "within_2.84_A": {"pairs_per_nm2": 17.3, "mean_A": 2.55}}}, "work_of_separation_J_m2": 1.04, "work_of_parting_one_layer_within_the_wire_J_m2": 3.53, "found_by": "learned potentials' searches over translations and the number of the wire's atoms, with the lowest forms relaxed in r²SCAN+rVV10. The orientation and termination were chosen, and the interface was kept sharp."}, "in_the_perfect_crystal": [{"defect": "Mn on a site", "searched": {"PET-OMAT": {"starts": 5, "forms": 1}, "r²SCAN+rVV10": {"forms": 1}}, "forms": [{"form": "A", "Mn": {"neighbours_A": {"Cu": [2.55, 2.55, 2.55, 2.55, 2.55, 2.55, 2.55, 2.55, 2.55, 2.55, 2.55, 2.55]}, "next_atom_beyond_those_A": 3.56, "Voronoi_volume_A3": 11.7, "from_the_nearest_Cu_site_A": 0.0, "Bader_charge_e": 0.7, "moment_muB": 3.83}, "over_the_lowest_form_eV": {"r²SCAN+rVV10": 0.0}}], "lowest_form_over_the_lowest_state_of_Mn_here_eV": {"r²SCAN+rVV10": 0.0, "rev-vdW-DF2": 0.0, "RPBE+D4": 0.0}}, {"defect": "Mn in place of Cu, with one Cu vacancy", "searched": {"PET-OMAT": {"starts": 20, "forms": 7, "paths": 23}, "r²SCAN+rVV10": {"forms": 8, "paths": 2, "further_tops_looked_at": 6}}, "forms": [{"form": "A", "Mn": {"neighbours_A": {"Cu": [2.51, 2.51, 2.51, 2.51, 2.54, 2.54, 2.59, 2.59, 2.59, 2.59, 2.63]}, "next_atom_beyond_those_A": 3.43, "Voronoi_volume_A3": 12.8, "from_the_nearest_Cu_site_A": 0.12, "Bader_charge_e": 0.72, "moment_muB": 3.93}, "emptiest_Cu_site_before_it_was_emptied": {"neighbours_A": {"Cu": [2.52, 2.52, 2.52, 2.52, 2.52, 2.52, 2.52, 2.52, 2.52, 2.52, 2.52, 2.52]}, "next_atom_beyond_those_A": 3.56, "Voronoi_volume_A3": 11.3}, "nearest_atom_to_that_site_now_A": 2.39, "Mn_to_that_A": 2.39, "over_the_lowest_form_eV": {"r²SCAN+rVV10": 0.0}}, {"form": "B", "Mn": {"neighbours_A": {"Cu": [2.55, 2.55, 2.55, 2.55, 2.55, 2.55, 2.55, 2.55, 2.55, 2.55, 2.55, 2.55]}, "next_atom_beyond_those_A": 3.55, "Voronoi_volume_A3": 11.7, "from_the_nearest_Cu_site_A": 0.01, "Bader_charge_e": 0.7, "moment_muB": 3.84}, "emptiest_Cu_site_before_it_was_emptied": {"neighbours_A": {"Cu": [2.52, 2.52, 2.52, 2.52, 2.52, 2.52, 2.52, 2.52, 2.52, 2.52, 2.52, 2.52]}, "next_atom_beyond_those_A": 3.56, "Voronoi_volume_A3": 11.3}, "nearest_atom_to_that_site_now_A": 2.48, "Mn_to_that_A": 6.16, "over_the_lowest_form_eV": {"r²SCAN+rVV10": 0.02}}, {"form": "C", "Mn": {"neighbours_A": {"Cu": [2.54, 2.54, 2.55, 2.55, 2.55, 2.55, 2.55, 2.55, 2.55, 2.55, 2.55, 2.55]}, "next_atom_beyond_those_A": 3.55, "Voronoi_volume_A3": 11.7, "from_the_nearest_Cu_site_A": 0.0, "Bader_charge_e": 0.7, "moment_muB": 3.84}, "emptiest_Cu_site_before_it_was_emptied": {"neighbours_A": {"Cu": [2.52, 2.52, 2.52, 2.52, 2.52, 2.52, 2.52, 2.52, 2.52, 2.52, 2.52, 2.52]}, "next_atom_beyond_those_A": 3.56, "Voronoi_volume_A3": 11.3}, "nearest_atom_to_that_site_now_A": 2.48, "Mn_to_that_A": 5.63, "over_the_lowest_form_eV": {"r²SCAN+rVV10": 0.04}}, {"form": "D", "Mn": {"neighbours_A": {"Cu": [2.54, 2.54, 2.54, 2.54, 2.54, 2.54, 2.54, 2.54, 2.55, 2.55, 2.55, 2.55]}, "next_atom_beyond_those_A": 3.55, "Voronoi_volume_A3": 11.6, "from_the_nearest_Cu_site_A": 0.0, "Bader_charge_e": 0.69, "moment_muB": 3.81}, "emptiest_Cu_site_before_it_was_emptied": {"neighbours_A": {"Cu": [2.52, 2.52, 2.52, 2.52, 2.52, 2.52, 2.52, 2.52, 2.52, 2.52, 2.52, 2.52]}, "next_atom_beyond_those_A": 3.56, "Voronoi_volume_A3": 11.3}, "nearest_atom_to_that_site_now_A": 2.48, "Mn_to_that_A": 3.56, "over_the_lowest_form_eV": {"r²SCAN+rVV10": 0.05}}], "lowest_form_over_the_lowest_state_of_Mn_here_eV": {"r²SCAN+rVV10": 1.23, "rev-vdW-DF2": 1.11, "RPBE+D4": 1.69}, "main_hops": [{"hop": 1, "between_forms": ["A", "A"], "atoms_that_move_A": [["Mn", 2.27]], "Mn_at_the_top": {"neighbours_A": {"Cu": [2.38, 2.38, 2.38, 2.39, 2.73, 2.73, 2.74, 2.74]}, "next_atom_beyond_those_A": 3.28, "Voronoi_volume_A3": 14.6, "Bader_charge_e": 0.79, "moment_muB": 4.11}, "top_over_its_two_ends_eV": {"r²SCAN+rVV10": [0.62, 0.62]}, "top_over_the_lowest_form_eV": {"r²SCAN+rVV10": 0.62}}, {"hop": 2, "between_forms": ["D", "A"], "atoms_that_move_A": [["Cu", 2.43]], "Cu_at_the_top": {"neighbours_A": {"Cu": [2.32, 2.32, 2.34, 2.34, 2.67, 2.71, 2.74], "Mn": [2.69]}, "next_atom_beyond_those_A": 3.25, "Voronoi_volume_A3": 14.2, "Bader_charge_e": 0.04, "moment_muB": 0.02}, "top_over_its_two_ends_eV": {"r²SCAN+rVV10": [0.73, 0.78]}, "top_over_the_lowest_form_eV": {"r²SCAN+rVV10": 0.78}}], "lowest_route_in_any_direction": {"hops_in_a_repeat": 5, "repeat_A": 2.52, "highest_hop": 2, "migration_barrier_eV": {"r²SCAN+rVV10": 0.78, "rev-vdW-DF2": 0.69, "RPBE+D4": 0.77}}}, {"defect": "Mn as an interstitial, or on a site beside an interstitial Cu atom", "not_calculated": "The learned potential put this defect's forms, and any routes that it found, over 1 eV above another's."}], "at_the_interface": [{"defect": "Mn on a site", "searched": {"PET-OMAT": {"starts": 30, "forms": 14}, "r²SCAN+rVV10": {"forms": 8}}, "forms": [{"form": "A", "Mn": {"height_A": -3.11, "neighbours_A": {"Cu": [2.54, 2.54, 2.54, 2.54, 2.54, 2.55, 2.55, 2.55, 2.57, 2.58, 2.59, 2.59]}, "next_atom_beyond_those_A": 3.54, "Voronoi_volume_A3": 11.8, "from_the_nearest_Cu_site_A": 0.01, "Bader_charge_e": 0.71, "moment_muB": 3.83}, "over_the_lowest_form_eV": {"r²SCAN+rVV10": 0.0}}, {"form": "B", "Mn": {"height_A": -3.14, "neighbours_A": {"Cu": [2.53, 2.53, 2.53, 2.54, 2.54, 2.55, 2.55, 2.55, 2.55, 2.56, 2.58, 2.58]}, "next_atom_beyond_those_A": 3.49, "Voronoi_volume_A3": 11.7, "from_the_nearest_Cu_site_A": 0.03, "Bader_charge_e": 0.71, "moment_muB": 3.83}, "over_the_lowest_form_eV": {"r²SCAN+rVV10": 0.03}}, {"form": "C", "Mn": {"height_A": -3.16, "neighbours_A": {"Cu": [2.52, 2.53, 2.53, 2.54, 2.55, 2.55, 2.55, 2.55, 2.56, 2.56, 2.57, 2.57]}, "next_atom_beyond_those_A": 3.49, "Voronoi_volume_A3": 11.7, "from_the_nearest_Cu_site_A": 0.03, "Bader_charge_e": 0.72, "moment_muB": 3.83}, "over_the_lowest_form_eV": {"r²SCAN+rVV10": 0.05}}], "lowest_form_over_the_lowest_state_of_Mn_here_eV": {"r²SCAN+rVV10": 0.0, "rev-vdW-DF2": 0.0, "RPBE+D4": 0.0}}, {"defect": "Mn in place of Cu, with one Cu vacancy", "searched": {"PET-OMAT": {"starts": 292, "forms": 262, "paths": 202}, "r²SCAN+rVV10": {"forms": 36, "paths": 28, "further_tops_looked_at": 3}}, "forms": [{"form": "A", "Mn": {"height_A": -3.15, "neighbours_A": {"Cu": [2.52, 2.54, 2.54, 2.54, 2.55, 2.55, 2.55, 2.56, 2.56, 2.57, 2.57, 2.57]}, "next_atom_beyond_those_A": 3.49, "Voronoi_volume_A3": 11.7, "from_the_nearest_Cu_site_A": 0.04, "Bader_charge_e": 0.72, "moment_muB": 3.83}, "emptiest_Cu_site_before_it_was_emptied": {"height_A": -1.28, "neighbours_A": {"Cu": [2.46, 2.46, 2.46, 2.48, 2.48, 2.48, 2.5, 2.5, 2.5]}, "next_atom_beyond_those_A": 3.04, "Voronoi_volume_A3": 12.6}, "nearest_atom_to_that_site_now_A": 2.37, "Mn_to_that_A": 4.26, "over_the_lowest_form_eV": {"r²SCAN+rVV10": 0.0}}, {"form": "B", "Mn": {"height_A": -3.18, "neighbours_A": {"Cu": [2.51, 2.52, 2.52, 2.53, 2.54, 2.54, 2.55, 2.55, 2.55, 2.56, 2.56, 2.56]}, "next_atom_beyond_those_A": 3.51, "Voronoi_volume_A3": 11.6, "from_the_nearest_Cu_site_A": 0.03, "Bader_charge_e": 0.7, "moment_muB": 3.8}, "emptiest_Cu_site_before_it_was_emptied": {"height_A": -1.28, "neighbours_A": {"Cu": [2.46, 2.46, 2.46, 2.48, 2.48, 2.48, 2.5, 2.5, 2.5]}, "next_atom_beyond_those_A": 3.04, "Voronoi_volume_A3": 12.6}, "nearest_atom_to_that_site_now_A": 2.38, "Mn_to_that_A": 3.45, "over_the_lowest_form_eV": {"r²SCAN+rVV10": 0.03}}, {"form": "C", "Mn": {"height_A": -1.02, "neighbours_A": {"Cu": [2.48, 2.55, 2.56, 2.58, 2.6, 2.61, 2.64, 2.66], "S": [2.54, 2.79]}, "next_atom_beyond_those_A": 3.37, "Voronoi_volume_A3": 14.4, "from_the_nearest_Cu_site_A": 0.22, "Bader_charge_e": 0.81, "moment_muB": 4.07}, "emptiest_Cu_site_before_it_was_emptied": {"height_A": -1.28, "neighbours_A": {"Cu": [2.46, 2.46, 2.46, 2.48, 2.48, 2.48, 2.5, 2.5, 2.5]}, "next_atom_beyond_those_A": 3.04, "Voronoi_volume_A3": 12.6}, "nearest_atom_to_that_site_now_A": 2.37, "Mn_to_that_A": 2.43, "over_the_lowest_form_eV": {"r²SCAN+rVV10": 0.03}}, {"form": "D", "Mn": {"height_A": -1.02, "neighbours_A": {"Cu": [2.5, 2.55, 2.56, 2.57, 2.59, 2.6, 2.63, 2.64], "S": [2.58, 2.84, 3.06]}, "next_atom_beyond_those_A": 3.54, "Voronoi_volume_A3": 14.4, "from_the_nearest_Cu_site_A": 0.2, "Bader_charge_e": 0.81, "moment_muB": 4.1}, "emptiest_Cu_site_before_it_was_emptied": {"height_A": -1.23, "neighbours_A": {"Cu": [2.44, 2.46, 2.46, 2.48, 2.49, 2.5, 2.53, 2.53, 2.54], "S": [2.81, 2.95]}, "next_atom_beyond_those_A": 3.48, "Voronoi_volume_A3": 12.6}, "nearest_atom_to_that_site_now_A": 2.32, "Mn_to_that_A": 2.49, "over_the_lowest_form_eV": {"r²SCAN+rVV10": 0.13}}, {"form": "E", "Mn": {"height_A": -1.07, "neighbours_A": {"S": [2.42], "Cu": [2.53, 2.53, 2.55, 2.55, 2.56, 2.62, 2.62, 2.64]}, "next_atom_beyond_those_A": 3.15, "Voronoi_volume_A3": 14.4, "from_the_nearest_Cu_site_A": 0.18, "Bader_charge_e": 0.77, "moment_muB": 4.02}, "emptiest_Cu_site_before_it_was_emptied": {"height_A": -1.15, "neighbours_A": {"Cu": [2.45, 2.48, 2.5, 2.51, 2.52, 2.52, 2.54, 2.54, 2.57], "S": [2.49]}, "next_atom_beyond_those_A": 3.21, "Voronoi_volume_A3": 12.5}, "nearest_atom_to_that_site_now_A": 2.21, "Mn_to_that_A": 2.49, "over_the_lowest_form_eV": {"r²SCAN+rVV10": 0.29}}, {"form": "F", "Mn": {"height_A": -1.05, "neighbours_A": {"S": [2.48], "Cu": [2.5, 2.54, 2.56, 2.56, 2.57, 2.61, 2.64, 2.68]}, "next_atom_beyond_those_A": 3.0, "Voronoi_volume_A3": 14.6, "from_the_nearest_Cu_site_A": 0.2, "Bader_charge_e": 0.79, "moment_muB": 4.06}, "emptiest_Cu_site_before_it_was_emptied": {"height_A": -1.1, "neighbours_A": {"S": [2.38], "Cu": [2.46, 2.51, 2.52, 2.52, 2.53, 2.54, 2.54, 2.56, 2.57]}, "next_atom_beyond_those_A": 3.35, "Voronoi_volume_A3": 12.5}, "nearest_atom_to_that_site_now_A": 2.08, "Mn_to_that_A": 2.57, "over_the_lowest_form_eV": {"r²SCAN+rVV10": 0.43}}, {"form": "G", "Mn": {"height_A": -1.0, "neighbours_A": {"Cu": [2.51, 2.53, 2.56, 2.57, 2.58, 2.63, 2.65, 2.66], "S": [2.65, 2.79, 2.97]}, "next_atom_beyond_those_A": 3.58, "Voronoi_volume_A3": 14.2, "from_the_nearest_Cu_site_A": 0.35, "Bader_charge_e": 0.81, "moment_muB": 4.1}, "emptiest_Cu_site_before_it_was_emptied": {"height_A": -1.1, "neighbours_A": {"S": [2.38], "Cu": [2.46, 2.51, 2.52, 2.52, 2.53, 2.54, 2.54, 2.56, 2.57]}, "next_atom_beyond_those_A": 3.35, "Voronoi_volume_A3": 12.5}, "nearest_atom_to_that_site_now_A": 2.22, "Mn_to_that_A": 2.34, "over_the_lowest_form_eV": {"r²SCAN+rVV10": 0.44}}], "lowest_form_over_the_lowest_state_of_Mn_here_eV": {"r²SCAN+rVV10": 0.4, "rev-vdW-DF2": 0.43, "RPBE+D4": 0.73}, "main_hops": [{"hop": 1, "between_forms": ["C", "one that isn't listed"], "atoms_that_move_A": [["Cu", 2.48]], "Cu_at_the_top": {"height_A": -1.15, "neighbours_A": {"Cu": [2.32, 2.33, 2.63, 2.67], "S": [2.36], "Mn": [2.39]}, "next_atom_beyond_those_A": 3.18, "Voronoi_volume_A3": 15.5, "Bader_charge_e": 0.07, "moment_muB": 0.06}, "top_over_the_lowest_form_eV": {"r²SCAN+rVV10": 0.84}}, {"hop": 2, "between_forms": ["F", "E"], "atoms_that_move_A": [["Mn", 2.48]], "Mn_at_the_top": {"height_A": -0.82, "neighbours_A": {"Cu": [2.41, 2.41, 2.53, 2.9, 2.95], "S": [2.62, 2.65, 2.76]}, "next_atom_beyond_those_A": 3.17, "Voronoi_volume_A3": 16.1, "Bader_charge_e": 0.91, "moment_muB": 4.21}, "top_over_its_two_ends_eV": {"r²SCAN+rVV10": [0.42, 0.56]}, "top_over_the_lowest_form_eV": {"r²SCAN+rVV10": 0.85}}, {"hop": 3, "between_forms": ["one that isn't listed", "one that isn't listed"], "atoms_that_move_A": [["Cu", 2.57]], "Cu_at_the_top": {"height_A": -1.15, "neighbours_A": {"Cu": [2.31, 2.33, 2.68, 2.68], "Mn": [2.37], "S": [2.43]}, "next_atom_beyond_those_A": 3.13, "Voronoi_volume_A3": 15.8, "Bader_charge_e": 0.07, "moment_muB": 0.07}, "top_over_the_lowest_form_eV": {"r²SCAN+rVV10": 0.88}}, {"hop": 4, "between_forms": ["one that isn't listed", "one that isn't listed"], "atoms_that_move_A": [["Cu", 2.33]], "Cu_at_the_top": {"height_A": -1.12, "neighbours_A": {"S": [2.26], "Cu": [2.32, 2.37, 2.66, 2.69], "Mn": [2.38]}, "next_atom_beyond_those_A": 3.25, "Voronoi_volume_A3": 15.7, "Bader_charge_e": 0.08, "moment_muB": 0.08}, "top_over_the_lowest_form_eV": {"r²SCAN+rVV10": 0.89}}, {"hop": 5, "between_forms": ["G", "D"], "atoms_that_move_A": [["Cu", 2.26]], "Cu_at_the_top": {"height_A": -1.11, "neighbours_A": {"S": [2.26], "Cu": [2.32, 2.36, 2.64, 2.71], "Mn": [2.4]}, "next_atom_beyond_those_A": 3.16, "Voronoi_volume_A3": 15.6, "Bader_charge_e": 0.07, "moment_muB": 0.07}, "top_over_its_two_ends_eV": {"r²SCAN+rVV10": [0.45, 0.76]}, "top_over_the_lowest_form_eV": {"r²SCAN+rVV10": 0.89}}], "lowest_route_along_[-101]": {"hops_in_a_repeat": 41, "repeat_A": {"[-101]": 1.26, "[1-21]": 10.9}, "highest_hop": 5, "migration_barrier_eV": {"r²SCAN+rVV10": 0.89, "rev-vdW-DF2": 0.85, "RPBE+D4": 0.9}}, "lowest_route_along_[1-21]": {"hops_in_a_repeat": 41, "repeat_A": {"[-101]": 1.26, "[1-21]": 10.9}, "highest_hop": 5, "migration_barrier_eV": {"r²SCAN+rVV10": 0.89, "rev-vdW-DF2": 0.85, "RPBE+D4": 0.9}}}, {"defect": "Mn as an interstitial, or on a site beside an interstitial Cu atom", "searched": {"PET-OMAT": {"starts": 189, "forms": 76, "paths": 665}, "r²SCAN+rVV10": {"forms": 7, "paths": 7, "further_tops_looked_at": 2}}, "forms": [{"form": "A", "Mn": {"height_A": 0.33, "neighbours_A": {"S": [2.16, 2.16, 2.16], "Cu": [2.35, 2.35, 2.36], "Mo": [2.55]}, "next_atom_beyond_those_A": 3.18, "Voronoi_volume_A3": 11.2, "from_the_nearest_Cu_site_A": 2.12, "Bader_charge_e": 0.71, "moment_muB": 2.48}, "over_the_lowest_form_eV": {"r²SCAN+rVV10": 0.0}}, {"form": "B", "Mn": {"height_A": 0.39, "neighbours_A": {"S": [2.14, 2.15, 2.17], "Cu": [2.34, 2.41, 2.46]}, "next_atom_beyond_those_A": 3.01, "Voronoi_volume_A3": 11.8, "from_the_nearest_Cu_site_A": 1.96, "Bader_charge_e": 0.8, "moment_muB": 2.86}, "over_the_lowest_form_eV": {"r²SCAN+rVV10": 0.1}}, {"form": "C", "Mn": {"height_A": 0.44, "neighbours_A": {"S": [2.11, 2.14, 2.14], "Cu": [2.23]}, "next_atom_beyond_those_A": 2.64, "Voronoi_volume_A3": 12.2, "from_the_nearest_Cu_site_A": 1.72, "Bader_charge_e": 0.81, "moment_muB": 2.78}, "over_the_lowest_form_eV": {"r²SCAN+rVV10": 0.44}}], "lowest_form_over_the_lowest_state_of_Mn_here_eV": {"r²SCAN+rVV10": 1.58, "rev-vdW-DF2": 0.95, "RPBE+D4": 1.03}, "main_hops": [{"hop": 1, "between_forms": ["C", "one that isn't listed"], "atoms_that_move_A": [["Mn", 1.78]], "Mn_at_the_top": {"height_A": 0.19, "neighbours_A": {"S": [2.13, 2.14], "Cu": [2.23, 2.35, 2.54, 2.6]}, "next_atom_beyond_those_A": 2.82, "Voronoi_volume_A3": 12.3, "Bader_charge_e": 0.82, "moment_muB": 3.37}, "top_over_the_lowest_form_eV": {"r²SCAN+rVV10": 1.0}}, {"hop": 2, "between_forms": ["one that isn't listed", "B"], "atoms_that_move_A": [["Mn", 1.86]], "Mn_at_the_top": {"height_A": 0.17, "neighbours_A": {"S": [2.14, 2.15], "Cu": [2.17]}, "next_atom_beyond_those_A": 2.66, "Voronoi_volume_A3": 12.6, "Bader_charge_e": 0.84, "moment_muB": 3.44}, "top_over_the_lowest_form_eV": {"r²SCAN+rVV10": 1.03}}, {"hop": 3, "between_forms": ["A", "C"], "atoms_that_move_A": [["Mn", 1.87]], "Mn_at_the_top": {"height_A": 0.36, "neighbours_A": {"S": [2.11, 2.13], "Cu": [2.21]}, "next_atom_beyond_those_A": 2.66, "Voronoi_volume_A3": 12.7, "Bader_charge_e": 0.84, "moment_muB": 3.29}, "top_over_its_two_ends_eV": {"r²SCAN+rVV10": [1.06, 0.62]}, "top_over_the_lowest_form_eV": {"r²SCAN+rVV10": 1.06}}], "lowest_route_along_[-101]": {"hops_in_a_repeat": 8, "repeat_A": {"[-101]": 8.81, "[1-21]": 6.54}, "highest_hop": 3, "migration_barrier_eV": {"r²SCAN+rVV10": 1.06, "rev-vdW-DF2": 1.18, "RPBE+D4": 1.26}}, "lowest_route_along_[1-21]": {"hops_in_a_repeat": 8, "repeat_A": {"[-101]": 8.81, "[1-21]": 6.54}, "highest_hop": 3, "migration_barrier_eV": {"r²SCAN+rVV10": 1.06, "rev-vdW-DF2": 1.18, "RPBE+D4": 1.26}}}], "result": {"in the perfect crystal": {"carried_in_r²SCAN+rVV10_by": "Mn in place of Cu, with one Cu vacancy", "activation_energy_eV": {"r²SCAN+rVV10": 2.01, "rev-vdW-DF2": 1.8, "RPBE+D4": 2.46}}, "along [-101]": {"carried_in_r²SCAN+rVV10_by": "Mn in place of Cu, with one Cu vacancy", "activation_energy_eV": {"r²SCAN+rVV10": 1.29, "rev-vdW-DF2": 1.28, "RPBE+D4": 1.62}}, "along [1-21]": {"carried_in_r²SCAN+rVV10_by": "Mn in place of Cu, with one Cu vacancy", "activation_energy_eV": {"r²SCAN+rVV10": 1.29, "rev-vdW-DF2": 1.28, "RPBE+D4": 1.62}}, "segregation_energy_eV_negative_if_bound": {"r²SCAN+rVV10": -0.05, "rev-vdW-DF2": -0.05, "RPBE+D4": -0.08}, "easiest_top_over_the_lowest_state_in_the_perfect_crystal_eV": {"r²SCAN+rVV10": 1.24, "rev-vdW-DF2": 1.23, "RPBE+D4": 1.55}, "easiest_direction_less_the_perfect_crystal_eV": {"r²SCAN+rVV10": -0.72, "rev-vdW-DF2": -0.52, "RPBE+D4": -0.84}, "agreement": "The methods agree on the sign. In r²SCAN+rVV10, rev-vdW-DF2 and RPBE+D4 the activation energy is lower along the interface. They span 0.32 eV, or 38% of the largest.", "with_the_segregation_energy_counted": {"about": "That difference plus the segregation energy is the change in the activation energy of the flux of Mn, while it's dilute and in equilibrium with the perfect crystal. A strongly bound one soon fills its sites, and then gains less.", "easiest_direction_less_the_perfect_crystal_eV": {"r²SCAN+rVV10": -0.77, "rev-vdW-DF2": -0.57, "RPBE+D4": -0.92}, "agreement": "The methods agree on the sign. In r²SCAN+rVV10, rev-vdW-DF2 and RPBE+D4 that flux has a lower activation energy along the interface. They span 0.35 eV, or 38% of the largest."}, "log10_rates": {"about": "The common logarithm of (kT/h) exp(−E/kT), per second, with that activation energy as E. The prefactor is assumed, and entropies and correlation are left out, so it may be off by a few powers of ten.", "at_100_C": {"easiest direction": {"r²SCAN+rVV10": -4.5, "rev-vdW-DF2": -4.4, "RPBE+D4": -9.0, "spread": 4.6}, "perfect crystal": {"r²SCAN+rVV10": -14.3, "rev-vdW-DF2": -11.4, "RPBE+D4": -20.3, "spread": 8.9}}, "at_400_C": {"easiest direction": {"r²SCAN+rVV10": 3.5, "rev-vdW-DF2": 3.6, "RPBE+D4": 1.0, "spread": 2.6}, "perfect crystal": {"r²SCAN+rVV10": -1.9, "rev-vdW-DF2": -0.3, "RPBE+D4": -5.3, "spread": 5.0}}}}, "structures": {"of": "Mn in place of Cu, with one Cu vacancy, at the interface, relaxed in r²SCAN+rVV10", "cell_A": [[-10.0695, 4.3602, 0.0], [1.2587, -10.9005, 0.0], [0.0, 0.0, 24.2559]], "interface_at_z_A": 12.13, "symbols": "S S S S S S S S S S S S Cu Cu Cu Cu Cu Cu Cu Cu Cu Cu Cu Cu Cu Cu Cu Cu Cu Cu Cu S S S S S S S S S S S S Mo Mo Mo Mo Mo Mo Mo Mo Mo Mo Mo Mo S S S S S S S S S S S S S S S S S S S S S S S S Mo Mo Mo Mo Mo Mo Mo Mo Mo Mo Mo Mo Cu Cu Cu Cu Cu Cu Cu Cu Cu Cu Cu Cu Cu Cu Cu Cu Cu Cu Cu Cu Cu Cu Cu Cu Cu Cu Cu Cu Cu Cu Cu Cu Cu Cu Cu Cu Cu Cu Cu Cu Cu Cu Cu Cu Cu Cu Cu Cu Cu Cu Cu Cu Cu Cu Cu Cu Cu Cu Cu Cu Cu Cu Cu Cu Cu Cu Cu Cu Cu Cu Cu Cu Cu Cu Cu Cu Cu Cu Cu Cu Cu Cu Cu Cu Cu Cu Cu Cu Cu Cu Cu Cu Cu Mn", "lowest_form_A": [[8.03, 0.02, 22.65], [7.43, 5.4, 22.65], [6.18, 2.54, 22.6], [4.92, -0.33, 22.66], [6.81, -2.91, 22.71], [4.33, 5.06, 22.66], [3.08, 2.19, 22.65], [2.4, 7.62, 22.72], [1.15, 4.72, 22.71], [-0.12, 1.81, 22.71], [1.77, -0.74, 22.71], [-0.78, 7.24, 22.66], [6.22, -1.84, 0.75], [4.94, 0.29, 0.67], [3.61, 2.48, 0.67], [9.93, -3.97, 0.81], [8.74, -1.82, 0.81], [7.51, 0.34, 0.67], [6.18, 2.54, 0.63], [4.85, 4.73, 0.67], [3.63, 6.9, 0.78], [2.38, 0.31, 0.76], [1.13, 2.5, 0.81], [-0.06, 4.72, 0.76], [8.74, 2.59, 0.67], [7.41, 4.79, 0.67], [6.15, 6.94, 0.76], [2.37, 4.69, 0.75], [1.16, 6.92, 0.78], [-0.12, 9.12, 0.75], [2.41, 9.05, 0.78], [8.25, -1.8, 13.23], [7.63, 3.6, 13.32], [6.38, 0.76, 13.34], [5.12, -2.16, 13.21], [5.78, 6.13, 13.26], [4.54, 3.26, 13.32], [3.27, 0.4, 13.26], [2.64, 5.79, 13.19], [1.38, 2.91, 13.22], [0.1, -0.03, 13.22], [0.71, 8.34, 13.19], [-0.58, 5.44, 13.26], [8.06, -0.01, 14.87], [7.45, 5.44, 14.86], [6.18, 2.54, 14.92], [4.92, -0.36, 14.86], [6.81, -2.92, 14.81], [4.3, 5.08, 14.84], [3.03, 2.18, 14.86], [2.4, 7.62, 14.78], [1.14, 4.72, 14.81], [-0.11, 1.81, 14.81], [1.78, -0.73, 14.81], [-0.74, 7.26, 14.85], [8.28, -1.85, 16.38], [7.68, 3.64, 16.44], [6.38, 0.7, 16.45], [5.12, -2.21, 16.36], [5.76, 6.18, 16.4], [4.48, 3.28, 16.44], [3.23, 0.35, 16.4], [2.6, 5.82, 16.36], [1.33, 2.91, 16.38], [0.12, 0.01, 16.38], [0.75, 8.36, 16.36], [-0.52, 5.44, 16.4], [8.08, -0.03, 19.52], [7.45, 5.46, 19.52], [6.18, 2.54, 19.47], [4.9, -0.39, 19.52], [6.8, -2.9, 19.55], [4.29, 5.11, 19.52], [3.01, 2.17, 19.52], [2.4, 7.62, 19.56], [1.16, 4.71, 19.55], [-0.12, 1.81, 19.56], [1.76, -0.75, 19.55], [-0.72, 7.25, 19.52], [8.27, -1.82, 21.11], [7.65, 3.62, 21.04], [6.38, 0.72, 21.04], [5.12, -2.18, 21.11], [5.76, 6.17, 21.09], [4.51, 3.27, 21.04], [3.24, 0.36, 21.09], [2.62, 5.81, 21.11], [1.36, 2.9, 21.11], [0.1, -0.01, 21.11], [0.72, 8.34, 21.11], [-0.53, 5.44, 21.09], [7.45, -2.55, 2.81], [6.2, -0.36, 2.74], [4.93, 1.8, 2.69], [1.14, -0.37, 2.81], [-0.11, 1.81, 2.85], [8.71, -0.36, 2.79], [7.44, 1.82, 2.69], [6.17, 3.98, 2.7], [4.92, 6.15, 2.76], [3.68, -0.37, 2.77], [2.41, 1.79, 2.78], [1.15, 3.97, 2.81], [-0.12, 6.18, 2.77], [8.68, 4.0, 2.74], [7.42, 6.17, 2.79], [3.66, 3.96, 2.74], [2.4, 6.15, 2.79], [1.14, 8.36, 2.79], [3.68, 8.35, 2.79], [4.93, -1.09, 4.81], [3.68, 1.08, 4.81], [2.42, 3.25, 4.83], [8.69, -3.3, 4.86], [7.44, -1.09, 4.83], [6.18, 1.09, 4.79], [4.93, 3.24, 4.79], [3.67, 5.42, 4.82], [2.41, 7.62, 4.82], [1.15, 1.08, 4.86], [-0.12, 3.26, 4.86], [8.69, 1.09, 4.81], [7.43, 3.25, 4.79], [6.18, 5.41, 4.82], [4.93, 7.6, 4.82], [1.14, 5.44, 4.83], [-0.12, 7.62, 4.82], [8.69, 5.42, 4.83], [1.15, 9.8, 4.83], [6.18, -1.85, 6.86], [4.92, 0.36, 6.87], [3.68, 2.53, 6.89], [9.96, -4.03, 6.89], [8.69, -1.83, 6.89], [7.44, 0.36, 6.88], [6.18, 2.51, 6.91], [4.93, 4.68, 6.89], [3.67, 6.87, 6.86], [2.42, 0.35, 6.89], [1.15, 2.53, 6.89], [-0.12, 4.72, 6.88], [8.69, 2.53, 6.89], [7.44, 4.68, 6.89], [6.18, 6.86, 6.88], [2.42, 4.7, 6.88], [1.15, 6.88, 6.87], [-0.11, 9.06, 6.88], [2.41, 9.07, 6.87], [7.44, -2.6, 8.91], [4.92, 1.81, 9.0], [1.16, -0.4, 8.91], [-0.1, 1.78, 8.91], [8.72, -0.37, 8.94], [7.45, 1.82, 9.0], [6.18, 3.97, 8.99], [4.9, 6.13, 8.93], [3.66, -0.42, 8.94], [2.43, 1.79, 8.93], [1.17, 3.99, 8.91], [-0.1, 6.18, 8.94], [8.72, 3.98, 8.97], [7.43, 6.12, 8.93], [3.66, 3.99, 8.97], [2.4, 6.17, 8.92], [1.17, 8.32, 8.92], [3.63, 8.29, 8.93], [8.71, -3.29, 10.91], [7.52, -1.16, 11.02], [6.23, 1.04, 11.08], [1.18, 9.74, 10.93], [1.16, 1.04, 10.91], [-0.07, 3.24, 10.92], [8.77, 1.09, 11.01], [7.45, 3.3, 11.05], [6.12, 5.47, 11.01], [4.93, -1.23, 11.02], [3.67, 0.98, 11.01], [2.37, 3.21, 10.97], [1.17, 5.47, 10.92], [-0.04, 7.66, 10.98], [8.71, 5.48, 10.98], [4.88, 3.23, 11.05], [3.58, 5.46, 10.98], [4.9, 7.59, 10.91], [6.18, -0.4, 8.98]], "top_of_the_easiest_route_A": [[8.03, 0.02, 22.65], [7.43, 5.4, 22.65], [6.18, 2.54, 22.6], [4.92, -0.33, 22.66], [6.81, -2.91, 22.71], [4.33, 5.06, 22.66], [3.08, 2.19, 22.65], [2.4, 7.62, 22.72], [1.15, 4.72, 22.71], [-0.12, 1.81, 22.71], [1.77, -0.74, 22.71], [-0.78, 7.24, 22.66], [6.22, -1.84, 0.75], [4.94, 0.29, 0.67], [3.61, 2.48, 0.67], [9.93, -3.97, 0.81], [8.74, -1.82, 0.81], [7.51, 0.34, 0.67], [6.18, 2.54, 0.63], [4.85, 4.73, 0.67], [3.63, 6.9, 0.78], [2.38, 0.31, 0.76], [1.13, 2.5, 0.81], [-0.06, 4.72, 0.76], [8.74, 2.59, 0.67], [7.41, 4.79, 0.67], [6.15, 6.94, 0.76], [2.37, 4.69, 0.75], [1.16, 6.92, 0.78], [-0.12, 9.12, 0.75], [2.41, 9.05, 0.78], [8.23, -1.81, 13.25], [7.63, 3.6, 13.29], [6.39, 0.74, 13.33], [5.14, -2.15, 13.24], [5.75, 6.18, 13.25], [4.55, 3.25, 13.3], [3.28, 0.38, 13.26], [2.63, 5.78, 13.23], [1.37, 2.91, 13.23], [0.09, -0.05, 13.2], [0.71, 8.32, 13.23], [-0.58, 5.44, 13.28], [8.06, -0.01, 14.88], [7.43, 5.44, 14.84], [6.18, 2.53, 14.91], [4.92, -0.37, 14.87], [6.8, -2.92, 14.84], [4.29, 5.08, 14.85], [3.04, 2.18, 14.85], [2.41, 7.62, 14.81], [1.14, 4.71, 14.83], [-0.11, 1.8, 14.82], [1.79, -0.74, 14.82], [-0.75, 7.26, 14.86], [8.29, -1.86, 16.4], [7.67, 3.64, 16.43], [6.39, 0.7, 16.45], [5.12, -2.21, 16.4], [5.76, 6.17, 16.4], [4.49, 3.27, 16.43], [3.23, 0.35, 16.4], [2.61, 5.81, 16.38], [1.34, 2.89, 16.39], [0.11, -0.01, 16.37], [0.74, 8.35, 16.38], [-0.52, 5.44, 16.41], [8.08, -0.03, 19.52], [7.45, 5.46, 19.52], [6.18, 2.53, 19.47], [4.9, -0.39, 19.52], [6.81, -2.9, 19.55], [4.29, 5.1, 19.52], [3.01, 2.17, 19.52], [2.41, 7.62, 19.56], [1.16, 4.71, 19.55], [-0.11, 1.8, 19.56], [1.77, -0.75, 19.55], [-0.72, 7.25, 19.52], [8.27, -1.82, 21.11], [7.65, 3.62, 21.04], [6.38, 0.72, 21.04], [5.13, -2.19, 21.11], [5.77, 6.17, 21.09], [4.51, 3.26, 21.04], [3.24, 0.36, 21.09], [2.62, 5.81, 21.11], [1.36, 2.9, 21.11], [0.1, -0.02, 21.11], [0.73, 8.34, 21.11], [-0.53, 5.44, 21.08], [7.48, -2.56, 2.82], [6.23, -0.38, 2.74], [4.95, 1.77, 2.69], [1.15, -0.39, 2.82], [-0.09, 1.78, 2.86], [8.73, -0.38, 2.8], [7.46, 1.8, 2.7], [6.19, 3.97, 2.69], [4.94, 6.14, 2.76], [3.7, -0.4, 2.76], [2.43, 1.76, 2.78], [1.16, 3.95, 2.81], [-0.11, 6.16, 2.76], [8.69, 3.99, 2.74], [7.44, 6.16, 2.8], [3.68, 3.94, 2.72], [2.42, 6.13, 2.78], [1.15, 8.34, 2.78], [3.7, 8.33, 2.79], [4.98, -1.13, 4.82], [3.72, 1.03, 4.81], [2.45, 3.2, 4.81], [8.74, -3.33, 4.88], [7.48, -1.13, 4.86], [6.23, 1.05, 4.8], [4.97, 3.21, 4.77], [3.71, 5.38, 4.79], [2.44, 7.58, 4.8], [1.2, 1.03, 4.86], [-0.08, 3.22, 4.87], [8.72, 1.05, 4.82], [7.47, 3.22, 4.8], [6.22, 5.39, 4.82], [4.97, 7.58, 4.83], [1.17, 5.39, 4.81], [-0.09, 7.58, 4.81], [8.73, 5.39, 4.85], [1.2, 9.76, 4.82], [6.26, -1.89, 6.91], [5.01, 0.3, 6.89], [3.75, 2.45, 6.85], [10.01, -4.09, 6.92], [8.75, -1.89, 6.94], [7.5, 0.31, 6.92], [6.25, 2.48, 6.9], [4.99, 4.62, 6.84], [3.72, 6.82, 6.82], [2.49, 0.27, 6.87], [1.21, 2.45, 6.88], [-0.06, 4.66, 6.88], [8.74, 2.48, 6.88], [7.49, 4.65, 6.93], [6.24, 6.83, 6.92], [2.47, 4.63, 6.83], [1.19, 6.82, 6.83], [-0.05, 8.99, 6.87], [2.49, 9.01, 6.85], [7.5, -2.7, 9.09], [6.3, -0.47, 8.99], [5.04, 1.72, 8.99], [1.25, -0.49, 8.9], [-0.02, 1.71, 8.94], [8.78, -0.44, 8.96], [7.52, 1.76, 9.0], [6.24, 3.93, 9.02], [4.93, 6.04, 8.85], [3.81, -0.49, 8.93], [2.54, 1.7, 8.89], [1.25, 3.91, 8.87], [-0.04, 6.11, 8.91], [8.77, 3.92, 8.96], [7.46, 6.08, 9.07], [3.75, 3.86, 8.9], [2.47, 6.07, 8.83], [1.26, 8.24, 8.88], [3.78, 8.23, 8.9], [7.64, -1.17, 11.02], [6.33, 0.97, 11.06], [1.36, 9.64, 10.91], [1.38, 0.94, 10.86], [0.08, 3.24, 10.9], [8.87, 1.05, 11.02], [7.55, 3.25, 11.03], [5.16, -1.36, 11.0], [3.83, 0.88, 11.01], [2.48, 3.1, 10.93], [1.25, 5.4, 10.88], [0.07, 7.58, 10.96], [8.9, 5.35, 10.96], [4.97, 3.15, 11.03], [3.63, 5.25, 10.88], [2.61, 7.47, 10.86], [5.62, 6.5, 11.02], [9.01, -3.3, 11.21]]}, "run_times": ["r²SCAN+rVV10 stresses of the perfect crystal, for its lattice, in the DFT code (1 atoms): 5 s on 16 vCPUs (AMD EPYC).", "search for forms and paths on the learned potential PET-OMAT, 23 runs (107 to 187 atoms): 2 to 1,788 s each on 8 vCPUs (AMD EPYC, Intel Xeon).", "search for forms and paths on the learned potential PET-OMAT, 2 runs (185 to 187 atoms): 617 to 2,824 s each on 16 vCPUs (AMD EPYC, Intel Xeon).", "r²SCAN+rVV10 relaxations of forms, paths and saddles in the DFT code, 92 runs (185 to 187 atoms): 370 to 7,196 s each on 16 vCPUs (AMD EPYC, AMD EPYC 9755, Intel Xeon, Intel Xeon 6975P-C, Intel Xeon Platinum 8259CL, Intel Xeon Platinum 8488C).", "r²SCAN+rVV10 single point, with a search for lower electronic states, in the DFT code, 24 runs (107 to 187 atoms): 28 to 56 s each on one H100.", "rev-vdW-DF2 stresses of the perfect crystal, for its lattice, in the DFT code (1 atoms): 6 s on 16 vCPUs (AMD EPYC).", "rev-vdW-DF2 single point, with a search for lower electronic states, in the DFT code, 13 runs (107 to 187 atoms): 25 to 36 s each on one H100.", "RPBE+D4 stresses of the perfect crystal, for its lattice, in the DFT code (1 atoms): 6 s on 16 vCPUs (AMD EPYC).", "RPBE+D4 single point, with a search for lower electronic states, in the DFT code, 13 runs (107 to 187 atoms): 21 to 35 s each on one H100.", "rev-vdW-DF2 single point, with a search for lower electronic states, in the DFT code (186 atoms): 30 s on one H200.", "RPBE+D4 single point, with a search for lower electronic states, in the DFT code (186 atoms): 29 s on one H200.", "r²SCAN+rVV10 relaxations of forms, paths and saddles in the DFT code, 13 runs (107 to 108 atoms): 171 to 3,135 s each on 8 vCPUs (AMD EPYC, Intel Xeon).", "r²SCAN+rVV10 single point, with a search for lower electronic states, in the DFT code, 6 runs (107 to 108 atoms): 423 to 1,703 s each on 16 vCPUs (Intel Xeon).", "rev-vdW-DF2 single point, with a search for lower electronic states, in the DFT code (108 atoms): 475 s on 8 vCPUs (AMD EPYC).", "RPBE+D4 single point, with a search for lower electronic states, in the DFT code (108 atoms): 601 s on 8 vCPUs (Intel Xeon)."]}